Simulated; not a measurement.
{"property": "how strain changes a point defect's energies", "host": "α-Al2O3", "formula": "Al2O3", "defect": "C on a site of O paired with a vacancy of O", "symbol": "C_O–v_O", "method": "Plane-wave PAW DFT, in a supercell of 190 sites with one k-point away from Γ, Gaussian smearing of 0.01 eV and no symmetry, at 0 K and without vibrations, dispersion or spin–orbit coupling. Each charge starts from its own lowest site, structure and spin, which a search of many sites, rebonded shapes and random moves had found in r²SCAN and HSE06, without strain and with an older build. HSE06 relaxed the atoms to 0.005 eV/Å without strain, and to 0.01 at each strain of the series. DD-r²SCAN and r²SCAN each moved the atoms again, without strain. Each method has its own lattice and elastic constants, and its cutoff's middle is 510 eV in HSE06, 570 eV in DD-r²SCAN and 570 eV in r²SCAN. DD-r²SCAN is a dielectric-dependent global hybrid on r²SCAN, whose 32.2% of exact exchange is the inverse of r²SCAN's optical permittivity. G₀W₀ gives only the slope of the host's gap, on r²SCAN's orbitals and lattice and among 4×4×4 k-points. Each relaxed cell was searched for lower electronic states, with an open shell's net spin held. A strained one starts from the unstrained structure and magnetic order, so another form may come lower under strain. Dipoles come from the stress less the perfect supercell's, averaged over the defect's own symmetry. Charged formation energies have Kumagai and Oba's correction, with r²SCAN's static permittivity and its slope in the strain. Their dipoles take the band edge's own slope, in place of the program's estimated offset.", "known_error": "Against measurements, and as a share of their mean size, HSE06 missed the volumes of 12 dopants in Si, Ge, GaAs and diamond by 20% on average, the pressure shifts of 16 levels in Si, Ge, GaAs and InP by 19%, and the traceless dipoles of 6 defects in Si and diamond by 26%, with every clear sign right. Most of those levels' shifts are largely the band's own. No other host was checked, and so no oxide or nitride.", "definitions": "Strain and stress are positive in tension. The conventional cell's a lies along x and its b in the plane of x and y, and tensors are listed as xx, yy, zz, yz, xz and xy. The elastic dipole is minus the formation energy's slope in the strain, with the atoms' chemical potentials fixed. The relaxation volume is that energy's slope in the pressure, where 1 Å³ is 6.24 meV/GPa. It's the crystal's change of volume at a fixed number of sites. An atom's listed neighbours are only its nearest, and may leave out bonds that are over about a tenth longer. So these volumes and the series leave out the new site that a vacancy's atom may take elsewhere, which its formation volume and enthalpy would include. A charged defect's values depend on where its electrons go, and have the Fermi level tied to the valence band's top unless they name the conduction band. Where a strain splits either edge, dipoles and slopes take its mean, while the series takes the highest valence state and the lowest conduction one. Under biaxial strain the crystal is a film on the named plane with a free face, and under uniaxial stress a bar along the named direction with free sides, both by linear elasticity. Slopes are for the printed orientation under each equivalent plane or direction. The series takes at each sign the one that lowers the energy most, as if the defect could turn. Each charge is oriented and turned by itself, so the difference of two charges' printed slopes needn't be a level's. The values hold only for the printed form and its copies under the host's symmetry. Any form on an unlike site or along an unlike bond wasn't strained, though it can lie close in energy and have slopes of the other sign.", "notes": ["By the search it can also take the charge -3, -2, -1, +4, +5, +6 and +8, at which it wasn't strained.", "All the methods share a supercell and k-point that needn't have the host's symmetry. Where an unpaired electron has nearly equal orbitals to choose from, that can pick one or turn the dipole."], "host_crystal": {"space_group": "R-3c", "a_b_c_Å": {"HSE06": [4.753, 4.753, 12.98], "DD-r²SCAN": [4.719, 4.719, 12.89], "r²SCAN": [4.759, 4.759, 12.996]}, "volume_per_atom_Å3": {"HSE06": 8.46, "DD-r²SCAN": 8.29, "r²SCAN": 8.5}, "bulk_modulus_GPa": {"HSE06": 258, "DD-r²SCAN": 277, "r²SCAN": 255}, "elastic_constants_in_HSE06_GPa": {"C11": 500, "C12": 166, "C13": 121, "C14": 21, "C24": -21, "C33": 503, "C44": 150, "C56": 21, "C66": 167}, "band_gap_eV": {"HSE06": 8.17, "DD-r²SCAN": 10.51, "r²SCAN": 7.15}, "gap_under_pressure_meV_per_GPa": {"HSE06": 51.3, "DD-r²SCAN": 50.2, "r²SCAN": 49.6, "G₀W₀": 56.8}, "dipole_to_add_per_unit_charge_for_the_conduction_band_in_HSE06_eV": [17.6, 17.6, 5.3, 0.0, 0.0, 0.0]}, "states": [{"charge": 2, "net_spin_μB": 0, "structure_in_HSE06": {"point_group_within_0.1_Å": "1", "in_words": "One C lies between the sites, with 1 O at 1.68 Å and 3 Al at 1.96 to 2.12 Å. A site of O, which in the perfect crystal has 4 neighbours at a mean 1.91 Å, is empty, with 4 Al at 1.94 to 2.13 Å from its middle. A site of O, which in the perfect crystal has 4 neighbours at a mean 1.91 Å, is empty, with 4 Al at 1.91 to 2.10 Å from its middle.", "nearest_atoms_Å": ["C -0.10 -0.45 0.08", "O -0.25 -1.78 -0.93", "Al -1.25 -0.59 1.77", "Al -1.22 -0.63 -1.99", "Al 1.44 0.70 -0.32", "Al 1.32 -2.02 0.17", "Al -1.18 2.20 0.33", "Al 1.27 0.89 2.46", "Al -1.20 2.29 -2.54"]}, "Bader_charges_and_volumes_in_HSE06": "C -1.74 e and 17.0 Å³; the perfect host's Al +2.59 e and 3.1 Å³; the perfect host's O -1.72 e and 12.0 Å³", "elastic_dipole_eV": {"HSE06": [10.3, -0.3, 11.0, 0.8, -4.8, -2.3], "DD-r²SCAN": [11.1, -0.1, 11.1, 1.0, -5.2, -2.4], "r²SCAN": [10.7, 0.4, 11.5, 1.0, -4.9, -2.2]}, "relaxation_volume_Å3": {"HSE06": 4.5, "DD-r²SCAN": 4.3, "r²SCAN": 4.8}, "relaxation_volume_with_the_Fermi_level_at_the_conduction_band_Å3": {"HSE06": 20.9, "DD-r²SCAN": 20.4, "r²SCAN": 20.7}, "slopes_of_the_formation_energy": {"meV_per_%_of_biaxial_strain": {"(0 0 1)": {"HSE06": -47, "DD-r²SCAN": -57, "r²SCAN": -56}}, "meV_per_%_of_strain_under_uniaxial_stress": {"[1 0 0]": {"HSE06": -84, "DD-r²SCAN": -91, "r²SCAN": -85}, "[0 1 0]": {"HSE06": -1, "DD-r²SCAN": -3, "r²SCAN": -4}, "[1 1 0]": {"HSE06": 35, "DD-r²SCAN": 34, "r²SCAN": 30}}}}, {"charge": 1, "net_spin_μB": 1, "structure_in_HSE06": {"point_group_within_0.04_Å": "1", "in_words": "One C has 4 Al at 1.86 to 2.08 Å, and lies 0.18 Å from a site of O, which in the perfect crystal has 4 neighbours at a mean 1.91 Å. A site of O, which in the perfect crystal has 4 neighbours at a mean 1.91 Å, is empty, with 4 Al at 2.12 to 2.16 Å from its middle. The largest moments, in μB, are 0.60 on C.", "nearest_atoms_Å": ["C -0.69 0.10 1.00", "Al -0.09 -1.55 0.40", "Al -0.10 1.61 -0.03", "Al -2.40 -0.01 1.99", "Al -0.08 1.41 2.51", "Al 2.57 0.03 -1.99", "Al -0.12 -1.49 -2.44"]}, "Bader_charges_and_volumes_in_HSE06": "C -2.30 e and 17.3 Å³", "elastic_dipole_eV": {"HSE06": [9.9, 13.9, 13.5, 2.7, -2.2, 1.5], "DD-r²SCAN": [10.5, 15.0, 14.1, 2.9, -2.3, 1.6], "r²SCAN": [9.8, 13.9, 13.5, 2.7, -2.1, 1.5]}, "relaxation_volume_Å3": {"HSE06": 7.8, "DD-r²SCAN": 7.7, "r²SCAN": 7.8}, "relaxation_volume_with_the_Fermi_level_at_the_conduction_band_Å3": {"HSE06": 16.0, "DD-r²SCAN": 15.7, "r²SCAN": 15.7}, "slopes_of_the_formation_energy": {"meV_per_%_of_biaxial_strain": {"(0 0 1)": {"HSE06": -173, "DD-r²SCAN": -187, "r²SCAN": -173}}, "meV_per_%_of_strain_under_uniaxial_stress": {"[1 0 0]": {"HSE06": -30, "DD-r²SCAN": -31, "r²SCAN": -29}, "[0 1 0]": {"HSE06": -56, "DD-r²SCAN": -61, "r²SCAN": -57}, "[1 1 0]": {"HSE06": -96, "DD-r²SCAN": -105, "r²SCAN": -97}}}}, {"charge": 0, "net_spin_μB": 0, "structure_in_HSE06": {"point_group_within_0.1_Å": "1", "in_words": "One C has 4 Al at 1.87 to 1.99 Å, and lies 0.35 Å from a site of O, which in the perfect crystal has 4 neighbours at a mean 1.91 Å. A site of O, which in the perfect crystal has 4 neighbours at a mean 1.91 Å, is empty, with 4 Al at 2.00 to 2.13 Å from its middle.", "nearest_atoms_Å": ["C -0.93 -0.58 0.01", "Al -0.47 -2.18 -0.84", "Al -0.64 0.61 1.43", "Al -0.63 0.53 -1.47", "Al -2.76 -0.76 0.77", "Al 1.80 -0.94 0.94", "Al 1.94 2.12 -1.00"]}, "Bader_charges_and_volumes_in_HSE06": "C -2.94 e and 19.3 Å³", "elastic_dipole_eV": {"HSE06": [4.9, 16.5, 17.5, -1.7, -2.9, -5.4], "DD-r²SCAN": [4.9, 17.4, 18.6, -1.7, -3.1, -5.8], "r²SCAN": [5.0, 16.2, 17.4, -1.6, -2.9, -5.4]}, "relaxation_volume_Å3": {"HSE06": 8.2, "DD-r²SCAN": 8.0, "r²SCAN": 8.1}, "slopes_of_the_formation_energy": {"meV_per_%_of_biaxial_strain": {"(0 0 1)": {"HSE06": -129, "DD-r²SCAN": -134, "r²SCAN": -130}}, "meV_per_%_of_strain_under_uniaxial_stress": {"[1 0 0]": {"HSE06": 27, "DD-r²SCAN": 30, "r²SCAN": 24}, "[0 1 0]": {"HSE06": -138, "DD-r²SCAN": -146, "r²SCAN": -136}, "[1 1 0]": {"HSE06": -25, "DD-r²SCAN": -26, "r²SCAN": -25}}}}], "levels": [{"transition": "(+2/+1)", "notes": ["These charges' lowest forms are different centres, on unlike sites, along unlike axes or with their parts exchanged. So this level and its shifts hold only if the defect can move from one to the other."], "above_the_valence_band_eV": {"HSE06": 2.87, "DD-r²SCAN": 3.8, "r²SCAN": 1.93}, "growth_of_its_distance_from_the_valence_band_meV_per_GPa": {"HSE06": 21, "DD-r²SCAN": 21, "r²SCAN": 19}, "growth_of_its_distance_from_the_conduction_band_meV_per_GPa": {"HSE06": 31, "DD-r²SCAN": 30, "r²SCAN": 31}}, {"transition": "(+1/0)", "notes": ["These charges' lowest forms are different centres, on unlike sites, along unlike axes or with their parts exchanged. So this level and its shifts hold only if the defect can move from one to the other."], "above_the_valence_band_eV": {"HSE06": 4.0, "DD-r²SCAN": 5.27, "r²SCAN": 3.29}, "growth_of_its_distance_from_the_valence_band_meV_per_GPa": {"HSE06": 2, "DD-r²SCAN": 2, "r²SCAN": 2}, "growth_of_its_distance_from_the_conduction_band_meV_per_GPa": {"HSE06": 49, "DD-r²SCAN": 48, "r²SCAN": 47}}], "agreement_of_the_methods": "Each of the defect's volumes and slopes has 3 methods. Of the 19 that aren't close to zero, they agree on every sign, and their range is a median 7% of the largest size. They agree on the order of the charges' volumes.", "series_in_HSE06": {"hydrostatic_pressure": {"volume_change_%": [-1.5, 0.0, 1.5], "pressure_GPa": [3.99, 0.0, -3.74], "band_gap_eV": [8.369, 8.17, 7.973], "charge_+2": {"change_in_formation_energy_meV": [102, 0, -111], "the_same_at_the_conduction_band_meV": [500, 0, -505], "mean_distance_from_C_to_its_1_nearest_O_Å": [1.675, 1.682, 1.689], "mean_distance_from_an_empty_site_of_O_to_its_neighbours_Å": [2.008, 2.023, 2.038]}, "charge_+1": {"change_in_formation_energy_meV": [186, 0, -189], "the_same_at_the_conduction_band_meV": [385, 0, -386], "mean_distance_from_C_to_its_4_nearest_Al_Å": [1.952, 1.961, 1.971], "mean_distance_from_an_empty_site_of_O_to_its_neighbours_Å": [2.124, 2.141, 2.157]}, "charge_0": {"change_in_formation_energy_meV": [193, 0, -201], "mean_distance_from_C_to_its_4_nearest_Al_Å": [1.893, 1.9, 1.907], "mean_distance_from_an_empty_site_of_O_to_its_neighbours_Å": [2.066, 2.086, 2.107]}, "(+2/+1)_between_different_centres_above_the_valence_band_eV": [2.951, 2.868, 2.79], "(+1/0)_between_different_centres_above_the_valence_band_eV": [4.009, 4.002, 3.99]}, "biaxial_strain_on_(0 0 1)": {"strain_%": [-2.0, -1.0, 0.0, 1.0, 2.0], "stress_GPa": [-13.01, -6.29, 0.0, 5.88, 11.37], "volume_change_per_unit_strain": 1.52, "band_gap_eV": [8.594, 8.408, 8.17, 7.843, 7.519], "rise_of_the_valence_top_beyond_its_mean_slope_meV": [222, 88, 0, -2, -6], "charge_+2": {"change_in_formation_energy_meV": [495, 211, 0, -59, -145], "the_same_at_the_conduction_band_meV": [1343, 687, 0, -713, -1447], "mean_distance_from_C_to_its_1_nearest_O_Å": [1.664, 1.673, 1.682, 1.69, 1.698], "mean_distance_from_an_empty_site_of_O_to_its_neighbours_Å": [1.992, 2.007, 2.023, 2.038, 2.054]}, "charge_+1": {"change_in_formation_energy_meV": [536, 253, 0, -181, -379], "the_same_at_the_conduction_band_meV": [960, 491, 0, -508, -1030], "mean_distance_from_C_to_its_4_nearest_Al_Å": [1.934, 1.948, 1.961, 1.976, 1.99], "mean_distance_from_an_empty_site_of_O_to_its_neighbours_Å": [2.107, 2.124, 2.141, 2.158, 2.175]}, "charge_0": {"change_in_formation_energy_meV": [193, 113, 0, -146, -323], "mean_distance_from_C_to_its_4_nearest_Al_Å": [1.896, 1.897, 1.9, 1.903, 1.907], "mean_distance_from_an_empty_site_of_O_to_its_neighbours_Å": [2.039, 2.062, 2.086, 2.111, 2.136]}, "(+2/+1)_between_different_centres_above_the_valence_band_eV": [2.909, 2.909, 2.868, 2.746, 2.633], "(+1/0)_between_different_centres_above_the_valence_band_eV": [3.659, 3.863, 4.002, 4.038, 4.059]}, "uniaxial_stress_along_[1 0 0]_unless_another_is_named": {"strain_%": [-1.0, 0.0, 1.0], "stress_GPa": [-4.3, 0.0, 4.23], "volume_change_per_unit_strain": 0.53, "band_gap_eV": [8.242, 8.17, 8.053], "rise_of_the_valence_top_beyond_its_mean_slope_meV": [40, 0, 0], "charge_+2": {"direction": ["[1 1 0]", null, "[1 0 0]"], "change_in_formation_energy_meV": [42, 0, -85], "the_same_at_the_conduction_band_meV": [186, 0, -319], "mean_distance_from_C_to_its_1_nearest_O_Å": [1.672, 1.682, 1.68], "mean_distance_from_an_empty_site_of_O_to_its_neighbours_Å": [2.017, 2.023, 2.026]}, "charge_+1": {"direction": ["[1 0 0]", null, "[1 1 0]"], "change_in_formation_energy_meV": [66, 0, -100], "the_same_at_the_conduction_band_meV": [138, 0, -217], "mean_distance_from_C_to_its_4_nearest_Al_Å": [1.959, 1.961, 1.967], "mean_distance_from_an_empty_site_of_O_to_its_neighbours_Å": [2.136, 2.141, 2.149]}, "charge_0": {"direction": ["[1 0 0]", null, "[0 1 0]"], "change_in_formation_energy_meV": [-39, 0, -142], "mean_distance_from_C_to_its_4_nearest_Al_Å": [1.904, 1.9, 1.903], "mean_distance_from_an_empty_site_of_O_to_its_neighbours_Å": [2.073, 2.086, 2.093]}, "(+2/+1)_between_different_centres_above_the_valence_band_eV": [2.892, 2.868, 2.852], "(+1/0)_between_different_centres_above_the_valence_band_eV": [3.897, 4.002, 3.961]}}, "run_times": ["HSE06 relaxation and search for lower states of the perfect supercell, in the DFT code (190 atoms): 35 s on one H200.", "HSE06 relaxation and search for lower states, in the DFT code, 3 runs (189 atoms): 25 to 28 s each on one H200.", "HSE06 relaxations and searches for lower states under strain of the perfect supercell, in the DFT code (190 atoms): 43 s on one H100.", "HSE06 relaxations and searches for lower states under strain of the perfect supercell, in the DFT code, 4 runs (190 atoms): 38 to 74 s each on one H200.", "HSE06 relaxations and searches for lower states under strain, in the DFT code, 3 runs (189 atoms): 131 to 154 s each on one H200.", "DD-r²SCAN relaxation and search for lower states of the perfect supercell, in the DFT code (190 atoms): 36 s on one H200.", "DD-r²SCAN relaxation and search for lower states, in the DFT code, 3 runs (189 atoms): 34 to 39 s each on one H200.", "r²SCAN relaxation and search for lower states of the perfect supercell, in the DFT code (190 atoms): 118 s on 8 vCPUs (AMD EPYC).", "r²SCAN relaxation and search for lower states, in the DFT code, 3 runs (189 atoms): 108 to 166 s each on 8 vCPUs (AMD EPYC)."]}